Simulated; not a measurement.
{"formula": "RaSrHfSnO6", "space_group": "F-43m", "property": "orbital make-up of the electronic states", "method": {"name": "r²SCAN, with Löwdin's projections of the states", "program": "our DFT code", "known_error": "In our tests on 61 crystals, our DFT code and VASP agreed within 0.05 eV on a centre and 1 point on a share nine times in ten, but another choice of orbitals often changes a share by 10 to 60% of itself, and typically moves a centre by 0.1 eV, or by 0.3 for an early metal's d and 0.7 for a metal's p."}, "notes": ["Our DFT code projects the states on free atoms' orbitals, made orthogonal by Löwdin's method, and our own script averages over energy, so counts and shares are approximate.", "A shell's centre is the mean energy of the middle 80% of its filled states, over all its element's atoms, and its marks are the means around their 10% and 90% points. Its count includes its share of the bonds, so a formally empty shell has one too.", "What a shell has below the lowest energy that is counted, as in the 2s bands of N, O and F, is left out, so its count can be short.", "Energies are from the valence-band top, and states are counted down to −12 eV, or −17 for Sn 5s. A shell may have gaps between its marks, so its centre is a mean and needn't be a level. Weight in a distant band can pull a mark far out, and the centre too.", "The shares of the highest filled and the lowest empty state are means over any states that are degenerate with them. Those within 0.3 eV can differ, since a flatter band nearby can outweigh that state.", "The empty d shells of Ra and Sr are projected on for the shares, and not for the counts.", "The d shells of Ra and Sr are wide enough to take in part of the neighbours' states, so their weight in the filled states can be too high.", "These states are calculated without spin–orbit coupling, which would split Hf 5d and Sn 5p.", "The remaining notes are on the crystal's structure and ground state.", "Nearly all the compounds of Ra from which the hull is built are copies of like elements' compounds, so a missing competing phase is likelier than usual.", "The gap in r²SCAN is typically 20 to 30% too narrow, by our tests."], "caution": "Some of these results are doubtful; see the notes after them.", "structure": {"cell": {"a": 8.29}, "sites": [["Ra", "4a", 0, 0, 0], ["Sr", "4b", 0.5, 0.5, 0.5], ["Hf", "4c", 0.25, 0.25, 0.25], ["Sn", "4d", 0.75, 0.75, 0.75], ["O", "24g", 0.5006, 0.25, 0.25]], "relaxed_in": "r²SCAN", "starting_structure": "a guess, made by putting other elements into another crystal's structure, with its cell estimated from like compounds, by learned potentials and a fit to DFT's volumes"}, "values": {"filled_shells": {"Hf 5d": {"electrons_per_atom": 1.8, "centre_eV": -2.78, "lower_mark_eV": -5.3, "upper_mark_eV": -1.6}, "Sn 5s": {"electrons_per_atom": 0.6, "centre_eV": -6.27, "lower_mark_eV": -6.6, "upper_mark_eV": -5.6}, "Sn 5p": {"electrons_per_atom": 0.9, "centre_eV": -3.74, "lower_mark_eV": -5.1, "upper_mark_eV": -2.1}, "O 2p": {"electrons_per_atom": 5.1, "centre_eV": -1.73, "lower_mark_eV": -4.3, "upper_mark_eV": -0.4}}, "shares_within_0.3_eV_of_the_valence_band_top_percent": {"O 2p": 96, "Sr 4d": 1, "the rest": 2}, "shares_within_0.3_eV_of_the_conduction_band_bottom_percent": {"Sn 5s": 23, "O 2p": 14, "the rest": 63}, "shares_of_the_highest_filled_state_percent": {"O 2p": 99, "the rest": 1}, "shares_of_the_lowest_empty_state_percent": {"Sn 5s": 22, "O 2p": 11, "the rest": 67}}, "ground_state": {"method": "r²SCAN", "program": "our DFT code", "energy_above_hull_meV_per_atom": 26, "magnetic_order": "none"}, "notes_on_the_results": {"notes": ["The rest of the states lies in shells that aren't named, such as most elements' outer s, or in no orbital, as between the atoms. At the conduction-band bottom it is so large that the named shells are a poor description. Most metals' empty p shells aren't projected on, so their neighbours' counts and shares take in part of that weight."]}, "run_times": {"this_property": ["Our DFT code, r²SCAN single point with density of states, 2 runs (10 atoms, 6×6×6 k-mesh, 12×12×12 k-mesh for the density of states): 17 to 22 s each on 16 vCPUs (Intel Xeon).", "Of these, the runs added for the analysis of the shells (methods run: r²SCAN) used 5.9 vCPU-minutes.", "Of these, the runs added for the analysis of the band edges (methods run: r²SCAN) used 4.5 vCPU-minutes.", "A calculation may also rest on runs that weren't added for it."]}}